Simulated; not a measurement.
{"formula": "Al2SnS4", "space_group": "Cccm", "property": "elastic stiffness", "method": {"name": "r²SCAN, from the stresses under small strains with the atoms relaxed, at 0 K", "program": "dft", "known_error": "In our tests of r²SCAN on semiconductors and insulators without moments, the bulk modulus was typically 6% from the measured one (167 crystals), and the shear modulus 4%, mostly too high (57)."}, "notes": ["The values leave out spin–orbit coupling.", "The remaining notes are on the crystal's structure and ground state.", "The gap in r²SCAN is typically 20 to 30% too narrow, by our tests."], "caution": "Some of these results are doubtful; see the notes after them.", "values": {"bulk_modulus_GPa": null, "shear_modulus_GPa": null, "young_modulus_GPa": null, "poisson_ratio": null, "elastically_stable": null, "elastic_constants_GPa": null, "density_g_per_cm3": 3.14}, "structure": {"cell": {"a": 5.939, "b": 10.338, "c": 10.358}, "sites": [["Al", "8l", 0.0013, 0.2622, 0], ["Sn", "4a", 0, 0, 0.25], ["S", "8k", 0.25, 0.25, 0.1651], ["S", "8l", 0.2312, 0.9141, 0]], "relaxed_in": "r²SCAN", "starting_structure": "a guess, made by putting other elements into another crystal's structure, and relaxing or resizing it with learned potentials"}, "ground_state": {"method": "r²SCAN", "program": "dft", "energy_above_hull_meV_per_atom": 38, "magnetic_order": "none"}, "notes_on_the_results": {"notes": ["A strain of about 1% moves atoms by up to 0.42 Å, and that cell ends about 10 meV per atom below the relaxed crystal. So the crystal is unstable, or only a small barrier keeps it from a lower structure, and there are no reliable elastic constants. Atoms of the site Sn move furthest, one of them roughly along b, under the strain ε₂ = +1%, ε₅ = −1.5% (x along a and y in the plane of a and b).", "A linear fit to the stresses all the same gives, in GPa, C₁₁ = 121, C₁₂ = 15.2, C₁₃ = 18.6, C₂₂ = 44.9, C₂₃ = 16.0, C₃₃ = 70.6, C₄₄ = 7.7, C₅₅ = 14.6, C₆₆ = 28.4 (atoms relaxed under strains of about 1%, x along a and y in the plane of a and b). Hill's mean of those gives a bulk modulus of 34.8 GPa and a shear modulus of 19.3 GPa. These numbers may be far off, and don't count as results.", "That fit includes the lower structure's stress, so its numbers aren't this crystal's."]}, "run_times": {"this_property": ["r²SCAN relaxation in a fixed cell for the elastic constants, 6 runs (14 atoms, 75 k-points): from 15 s (5 steps) to 21 s (8 steps) on 16 vCPUs (AMD EPYC), summing to 1.8 min."]}}